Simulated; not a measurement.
{"formula": "SrY12Ni6", "space_group": "Im-3", "property": "magnetic ground state among collinear orders", "method": {"name": "r²SCAN", "program": "dft", "known_error": "On metals of V to Ni other than oxides and halides in our tests, it told rightly whether a magnet has a net moment or is an antiferromagnet in 82 of 96, made strong magnets' net moments 14% too large on average, and gave moments to 13 of 22 that have no magnetic order. Its competing phases and elements may have used any of our builds. Put on one zero, their energies agreed within 0.13 meV per atom in nine of ten, but about one magnetic run in fifty ended in another state."}, "values": {"magnetic_order": "none", "kind_of_order_is_decided_in_this_method": true, "net_moment_μB_per_formula_unit": 0.0}, "structure": {"cell": {"a": 9.988}, "sites": [["Y", "24g", 0, 0.1874, 0.3182], ["Sr", "2a", 0, 0, 0], ["Ni", "12e", 0.1207, 0, 0.5]], "relaxed_in": "r²SCAN", "starting_structure": "a guess, made by putting other elements into a known structure and scaling its cell"}, "ground_state": {"method": "r²SCAN", "program": "dft", "energy_above_hull_meV_per_atom": 76}, "notes_on_the_results": {"notes": ["No lower state came from starting with parallel spins."]}}